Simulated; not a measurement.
{"formula": "Rb4Co2S5", "space_group": "P-1", "property": "orbital make-up of the electronic states", "method": {"name": "r²SCAN+rVV10, with Löwdin's projections of the states", "program": "our DFT code", "known_error": "In our tests on 61 crystals, our DFT code and VASP agreed within 0.05 eV on a centre and 1 point on a share nine times in ten, but another choice of orbitals often changes a share by 10 to 60% of itself, and typically moves a centre by 0.1 eV, or by 0.3 for an early metal's d and 0.7 for a metal's p."}, "notes": ["Our DFT code projects the states on free atoms' orbitals, made orthogonal by Löwdin's method, and our own script averages over energy, so counts and shares are approximate.", "A shell's centre is the mean energy of the middle 80% of its filled states, over all its element's atoms, and its marks are the means around their 10% and 90% points. Its count includes its share of the bonds, so a formally empty shell has one too.", "Energies are from the valence-band top, and states are counted down to −12 eV, or −17 for Rb 4p and S 3p. A shell may have gaps between its marks, so its centre is a mean and needn't be a level. Weight in a distant band can pull a mark far out, and the centre too.", "The shares of the highest filled and the lowest empty state are means over any states that are degenerate with them. Those within 0.3 eV can differ, since a flatter band nearby can outweigh that state.", "The rest of the states lies in shells that aren't named, such as most elements' outer s, or in no orbital, as between the atoms. Most metals' empty p shells aren't projected on, so their neighbours' counts and shares take in part of that weight.", "These states are calculated without spin–orbit coupling, which would split Rb 4p.", "The remaining notes are on the crystal's structure and ground state.", "r²SCAN's large moments can open a gap in a chalcogenide or pnictide of Fe, Co or Ni that is really a metal, as FeSe is, though a real gap may also be over twice as wide.", "r²SCAN+rVV10 can choose the wrong magnetic order, or give one to a crystal that really has none."], "values": {"filled_shells": {"Rb 4p": {"electrons_per_atom": 6.0, "centre_eV": -10.87, "lower_mark_eV": -11.5, "upper_mark_eV": -10.6}, "Co 3d": {"electrons_per_atom": 7.4, "centre_eV": -3.04, "lower_mark_eV": -4.6, "upper_mark_eV": -0.4}, "S 3p": {"electrons_per_atom": 5.0, "centre_eV": -2.23, "lower_mark_eV": -4.3, "upper_mark_eV": -0.5}}, "shares_within_0.3_eV_of_the_valence_band_top_percent": {"S 3p": 50, "Co 3d": 47, "the rest": 4}, "shares_within_0.3_eV_of_the_conduction_band_bottom_percent": {"Co 3d": 61, "S 3p": 35, "the rest": 3}, "shares_of_the_highest_filled_state_percent": {"S 3p": 50, "Co 3d": 47, "the rest": 3}, "shares_of_the_lowest_empty_state_percent": {"Co 3d": 65, "S 3p": 30, "the rest": 5}}, "structure": {"cell": {"a": 7.184, "b": 8.51, "c": 10.276, "alpha": 77.14, "beta": 85.94, "gamma": 80.77}, "sites": [["Rb", "2i", 0.043, 0.1175, 0.2441], ["Rb", "2i", 0.2168, 0.5727, 0.3682], ["Rb", "2i", 0.4111, 0.7888, 0.9928], ["Rb", "2i", 0.4179, 0.8269, 0.5873], ["Co", "2i", 0.0899, 0.4182, 0.9058], ["Co", "2i", 0.2716, 0.227, 0.7116], ["S", "2i", 0.0935, 0.1621, 0.9], ["S", "2i", 0.1418, 0.1921, 0.5377], ["S", "2i", 0.2058, 0.4536, 0.0892], ["S", "2i", 0.2625, 0.4937, 0.7198], ["S", "2i", 0.4475, 0.9096, 0.2617]], "relaxed_in": "r²SCAN+rVV10", "starting_structure": "a guess, made by putting other elements into another crystal's structure, and relaxing or resizing it with learned potentials"}, "ground_state": {"method": "r²SCAN+rVV10", "program": "our DFT code", "energy_above_hull_meV_per_atom": 12, "magnetic_order": "antiferromagnetic"}, "notes_on_the_results": {"notes": ["The highest energy at which Rb 4p holds most of the states is −10.48 eV, and the next band begins 5.45 eV above that."]}, "run_times": {"this_property": ["Our DFT code, r²SCAN+rVV10 single point with density of states (22 atoms, 48 k-points, 336-point k-mesh for the density of states, spin-polarised): 12 min on 16 vCPUs (Intel Xeon)."]}}